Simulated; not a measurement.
{"film": "amorphous In–Ga–Zn oxide (In:Ga:Zn = 3:2:1)", "defect": "two H in an oxygen vacancy", "series": "Pairs of H in oxygen vacancies in amorphous In–Ga–Zn oxide (In:Ga:Zn = 3:2:1), from site to site", "method": "Plane-wave PAW DFT in our DFT code, at the one k-point (¼, ¼, ¼) and at the film's own fixed lattice. r²SCAN found the structures, with the middle of a smooth cutoff at 330 eV in the searches and then at 540 eV. HSE06, DD-PBE0 and HISS are single points at those structures, at 510 eV. DD-PBE0 has 1/ε∞ = 0.267 of exact exchange, by the film's calculated ε∞, and HISS is a double range-separated hybrid. An even number of electrons was relaxed without spin, and then tested for a lower magnetic state in r²SCAN, but in the hybrids only at saddles with a narrow gap. \"HSE06, relaxed\" is no single point, but has each structure converged again in HSE06. At each charge DFT relaxed starting structures about the site, and for a full shell that stayed there a learned potential proposed more. The lowest form at the site was taken, which needn't be the lowest in the cell. Where hops were searched, it then settled, step by step, into any lower minimum that it reaches with its electrons kept, either over less than 0.2 eV or, if that minimum is no hop away, by a way no higher than its lowest hop. Values are for the settled form unless they say otherwise. At charge 0 only forms with both H on metals were searched, and others may lie lower. At +2, which was searched less widely, the pair is H₂, or one H on metal with a hydroxyl near it. A hop moves an O or H by over 1.5 Å to another site, or changes what an H is bonded to. It keeps any trapped electrons at every minimum and saddle on its way, and in r²SCAN has a barrier back of at least 0.15 eV. Its barrier is r²SCAN's highest saddle over the start, with no zero-point energy or correction for images. Where it has several, those within 0.1 eV of that one were tested too, and some lower ones, as where its prefactor is large. Its rate adds the waiting time over any of them that lengthens the wait by a quarter or more in some method. An untested one may still be the slowest. A rate is along that one way, and counts no time in any minimum but the start. A hop's end may fall further. A single hop may be undone, so these aren't the activation energies of diffusion. Climbing-image nudged elastic bands (NEBs) ran towards the likeliest neighbouring minima. A saddle was sought at each hump, and any that converged was relaxed down both sides, until saddles, or NEBs with no hump, joined the two ends, or a few rounds had run. The lowest hops found are given, with each sort of end in turn. Rates are from harmonic transition-state theory with quantum modes and no thermal expansion, times Skodje and Truhlar's tunnelling factor for a parabolic barrier. A prefactor is one saddle's rate divided by exp(−barrier/kT), so it includes the zero-point energy, which the barrier leaves out. Every method's rate has r²SCAN's prefactor, in which any other mode within 15 cm⁻¹ of zero counts as 15. The modes are the whole cell's, at the lower cutoff. Structures and charges are r²SCAN's. In, Ga and Zn count as bonded to O within 2.65, 2.35 and 2.5 Å, and to H within 2.45, 2.2 and 2.25. A bond to O is broken or made if it passes that by 0.15 Å on both sides. Coordinates are in Å from the O, the vacant site, the H or the middle of two H.", "film's_making": "The film is modelled by 8 cubic, periodic and stoichiometric cells of 174 atoms, with no surface and no hydrogen of their own. A learned potential cooled each from a melt, at 10 K/ps from 1,900 to 700 K, at no pressure. r²SCAN relaxed the cells to zero pressure, though a cube keeps a shear stress of about 1 GPa, and aged them: it put a vacancy (neutral, and +2) or a proton at each O, or a hydride beside each metal atom, relaxed, undid that and relaxed again, and kept any form that was over 0.04 eV lower with no O–O or metal–metal bond. A wider search can still find lower ones. A sputtered or ALD film isn't made so, and its structure may differ.", "known_errors": "At 34 sites r²SCAN's search was repeated with twice the effort and another seed. Of their 50 lowest barriers, 37 stayed within 0.05 eV. The rest moved by a median of 24%, and three several-fold, mostly as the defect began in another form. At the full cutoff and with opposite finite differences, 12 hops' r²SCAN prefactors moved by 0.08 of a decade (root mean square; 20%), but the harmonic approximation itself wasn't tested. Converged again in cells eight times as large, in r²SCAN at the lower cutoff, 61 barriers moved by 0.10 eV (root mean square; 12% of their mean), and most where the defect rearranges the film widely. Nine more had saddles whose filled level lay over r²SCAN's conduction edge or within 0.3 eV of it, and at least four of those ionised. Even with their electrons kept at the defect, the nine fell by 25% on average (17% in HSE06 at those structures), and two by over 75%. At the same structures, 31 r²SCAN barriers differed in VASP by 0.05 eV (root mean square; 6%). Against the RPA at the same structures, 36 barriers of defects with H were on average 12% lower in r²SCAN, and 7 to 8% in HSE06 and DD-PBE0, while HISS's scattered by 12%. For 24 of bare vacancies, the root mean square difference was 5% in HSE06 and DD-PBE0, 10% in r²SCAN and 14% in HISS.", "lab_check": "We found no measured barrier or rate that is known to be this defect's, so these values are unchecked. Models of films' anneals and transistors' drift that were built on like calculations have missed their tests against measurements.", "cell": {"atoms": "In36 Ga24 Zn12 O102", "side_Å": 13.08, "film's_density_g/cm³": 6.15}, "site": "cell 8, site 126 (InGa2), an O that was chosen at random, apart from its cell's others", "charges": [{"charge": "0", "start": {"vacant_O_site_in_the_perfect_film": {"its_metals_(and_how_many_O_each_has)": "Ga at 1.86 Å (4 O), Ga at 1.95 Å (5 O), In at 2.15 Å (6 O)", "Bader_charge_e": -1.3, "electron's_potential_energy_over_the_mean_at_O_eV": -0.34}, "hydrogen_is": "two H on metals", "hydrogen": [{"nearest_O_Å": 2.442, "its_metals": "Ga at 1.71 Å (4 O), In at 1.95 Å (5 O)", "other_H_Å": 2.101, "Bader_charge_e": -0.45}, {"nearest_O_Å": 2.647, "its_metals": "Ga at 1.51 Å (3 O)", "other_H_Å": 2.101, "Bader_charge_e": -0.32}]}, "search": "31 relaxations at neighbouring places, 14 NEBs and 17 saddles", "hops": [{"hop": "from two H on metals to one H on metal and a hydroxyl", "saddles_on_the_way": 2, "H_moves_Å": [1.91, 0.17], "film's_change": {"furthest_move": "O by 1.32 Å", "move_over_0.5_Å": "3 O and 1 Ga", "bonds_broken": "1 In–O and 1 Ga–O", "bonds_made": "1 In–O and 2 Ga–O"}, "saddle": {"its_unstable_mode_moves_most": "H", "hydrogen": [{"nearest_O_Å": 1.4, "next_O_Å": 2.48, "between_those_O_Å": 2.67, "nearest_O's_metals": "Ga at 1.88 Å (4 O), Ga at 2.09 Å (5 O), In at 2.38 Å (6 O)", "its_metals": "In at 1.95 Å (4 O)", "other_H_Å": 2.55, "Bader_charge_e": 0.09}, {"nearest_O_Å": 2.675, "its_metals": "Ga at 1.52 Å (3 O)", "other_H_Å": 2.55, "Bader_charge_e": -0.37}], "atoms_within_3.5_Å_of_the_moving_H_xyz": "H 0.00 0.00 0.00; O -1.19 0.59 0.45; In 1.76 -0.83 0.05; Ga -0.19 1.95 1.27; O -0.06 -1.01 2.26; H 1.05 2.10 -0.99; Ga -1.86 -1.00 1.63; O -2.37 -1.85 0.05; O -0.39 -1.94 -2.60; Ga 0.87 1.92 -2.49; O -0.34 0.75 -3.16; In -2.30 -1.32 -2.01; O 2.86 0.16 1.79; O -1.05 3.26 0.39; In -2.60 2.21 -0.57", "imaginary_wavenumber_cm⁻¹": 1170}, "end": {"hydrogen_is": "one H on metal and a hydroxyl", "hydrogen": [{"nearest_O_Å": 0.971, "next_O_Å": 1.99, "between_those_O_Å": 2.78, "nearest_O's_metals": "Ga at 1.87 Å (4 O), In at 2.28 Å (6 O)", "other_H_Å": 3.483, "Bader_charge_e": 0.61}, {"nearest_O_Å": 2.698, "its_metals": "Ga at 1.52 Å (3 O)", "other_H_Å": 3.483, "Bader_charge_e": -0.38}], "trapped_electrons": {"of_the_highest_filled_level": "In with 4 O has 30% (and gains 0.85 e)"}}, "end_over_the_start_eV": {"r²SCAN": 0.16, "HSE06": 0.2, "DD-PBE0": 0.26, "HISS": 0.55, "HSE06, relaxed": 0.17}, "barrier_eV": {"r²SCAN": 1.0, "HSE06": 1.09, "DD-PBE0": 1.13, "HISS": 1.38, "HSE06, relaxed": 1.09}, "barrier's_range_across_methods": {"eV": 0.38, "percent_of_their_mean": 33}, "zero-point_change_eV": -0.12, "rates": {"100 °C": {"prefactor_THz": 1800.0, "log10_of_the_rate_per_second": {"r²SCAN": 1.7, "HSE06": 0.5, "DD-PBE0": 0.0, "HISS": -3.4, "HSE06, relaxed": 0.5}, "range_in_decades": 5.1, "H's_rate_over_D's": 3.5}, "250 °C": {"prefactor_THz": 550.0, "log10_of_the_rate_per_second": {"r²SCAN": 5.1, "HSE06": 4.3, "DD-PBE0": 3.9, "HISS": 1.4, "HSE06, relaxed": 4.2}, "range_in_decades": 3.7, "H's_rate_over_D's": 2.1}, "400 °C": {"prefactor_THz": 350.0, "log10_of_the_rate_per_second": {"r²SCAN": 7.0, "HSE06": 6.4, "DD-PBE0": 6.1, "HISS": 4.2, "HSE06, relaxed": 6.4}, "range_in_decades": 2.8, "H's_rate_over_D's": 1.8}}, "notes": ["At the end, in r²SCAN and HSE06, the highest filled level lies over the conduction edge or within 0.3 eV of it, so in a larger cell the band may take its electrons."]}, {"hop": "H moves among the metals", "saddles_on_the_way": 2, "H_moves_Å": [0.13, 4.01], "film's_change": {"furthest_move": "Zn by 1.46 Å", "move_over_0.5_Å": "1 Zn, 1 Ga and 3 O", "bonds_broken": "1 In–O and 2 Zn–O", "bonds_made": "1 Ga–O and 1 Zn–O"}, "saddle": {"its_unstable_mode_moves_most": "H", "hydrogen": [{"nearest_O_Å": 2.496, "its_metals": "Ga at 1.72 Å (4 O), In at 1.98 Å (5 O)", "other_H_Å": 4.284, "Bader_charge_e": -0.45}, {"nearest_O_Å": 2.398, "its_metals": "Zn at 1.74 Å (4 O), In at 2.04 Å (6 O)", "other_H_Å": 4.284, "Bader_charge_e": -0.47}], "atoms_within_3.5_Å_of_the_moving_H_xyz": "H 0.00 0.00 0.00; Zn -1.13 1.24 0.47; In 1.16 -1.60 0.51; Zn -0.58 1.12 -2.00; O -2.10 0.33 -1.12; O 2.33 0.53 0.40; O -0.43 -2.32 -0.72; O 0.93 -0.71 2.37; O 0.21 2.52 -0.97; Ga -1.90 -1.46 -1.30; O -0.46 1.99 2.04; In 1.53 1.36 2.23; In 2.20 1.96 -1.07", "imaginary_wavenumber_cm⁻¹": 89}, "end": {"hydrogen_is": "two H on metals", "hydrogen": [{"nearest_O_Å": 2.488, "its_metals": "Ga at 1.73 Å (4 O), In at 1.99 Å (5 O)", "other_H_Å": 5.582, "Bader_charge_e": -0.45}, {"nearest_O_Å": 2.417, "its_metals": "Zn at 1.64 Å (3 O), In at 2.18 Å (6 O)", "other_H_Å": 5.582, "Bader_charge_e": -0.45}]}, "end_over_the_start_eV": {"r²SCAN": 0.58, "HSE06": 0.55, "DD-PBE0": 0.53, "HISS": 0.49}, "barrier_eV": {"r²SCAN": 1.16, "HSE06": 1.11, "DD-PBE0": 1.09, "HISS": 1.08, "HSE06, relaxed": 1.11}, "barrier's_range_across_methods": {"eV": 0.08, "percent_of_their_mean": 8}, "zero-point_change_eV": -0.01, "other_saddles_that_slow_it": [{"over_r²SCAN's_highest_eV": {"r²SCAN": -0.07, "HSE06": 0.03, "DD-PBE0": 0.06, "HISS": 0.23}, "imaginary_wavenumber_cm⁻¹": 49, "zero-point_change_eV": -0.04, "prefactor_THz": {"100 °C": 90.0, "250 °C": 73.0, "400 °C": 65.0}}], "rates": {"100 °C": {"prefactor_THz": 12.0, "log10_of_the_rate_per_second": {"r²SCAN": -2.6, "HSE06": -2.0, "DD-PBE0": -2.0, "HISS": -3.7, "HSE06, relaxed": -2.0}, "range_in_decades": 1.7, "H's_rate_over_D's": 1.5}, "250 °C": {"prefactor_THz": 11.0, "log10_of_the_rate_per_second": {"r²SCAN": 1.8, "HSE06": 2.2, "DD-PBE0": 2.3, "HISS": 1.3, "HSE06, relaxed": 2.2}, "range_in_decades": 1.0, "H's_rate_over_D's": 1.3}, "400 °C": {"prefactor_THz": 9.8, "log10_of_the_rate_per_second": {"r²SCAN": 4.3, "HSE06": 4.6, "DD-PBE0": 4.7, "HISS": 4.0, "HSE06, relaxed": 4.6}, "range_in_decades": 0.7, "H's_rate_over_D's": 1.2}}, "notes": ["At the end, relaxing in HSE06 led to another structure, with a move of 0.7 Å, so that has no value.", "Its rates, and H's over D's (in r²SCAN), count the other saddle given too, while the barrier and the prefactor beside them are those of r²SCAN's highest alone. A height over it is from single points at both saddles, as the search left them, with spin tested only at a narrow gap. Relaxed HSE06 takes HSE06's."]}, {"hop": "from two H on metals to H₂", "saddles_on_the_way": 1, "H_moves_Å": [2.3, 0.41], "film's_change": {"furthest_move": "Ga by 1.18 Å", "move_over_0.5_Å": "1 Ga, 1 Zn, 2 In and 2 O", "bonds_broken": "3 In–O and 1 Zn–O", "bonds_made": "2 In–O and 1 Ga–O"}, "saddle": {"its_unstable_mode_moves_most": "H", "hydrogen": [{"nearest_O_Å": 2.537, "its_metals": "Ga at 2.07 Å (3 O)", "other_H_Å": 0.826, "Bader_charge_e": 0.08}, {"nearest_O_Å": 2.537, "its_metals": "Ga at 1.79 Å (3 O)", "other_H_Å": 0.826, "Bader_charge_e": -0.16}], "atoms_within_3.5_Å_of_the_moving_H_xyz": "H 0.00 0.00 0.00; H 0.10 0.77 -0.29; Ga -0.21 0.41 -2.02; In 0.73 -2.15 0.96; O -1.94 1.14 1.17; Ga -1.52 -0.50 2.05; O -1.45 -0.81 -2.25; O 2.59 1.11 0.45; O 1.46 -0.02 -2.67; O 0.72 1.53 2.55; O 2.52 -1.79 -0.42; Ga 2.22 0.59 2.15; In 3.11 0.16 -1.33; O -0.24 2.10 -2.67", "imaginary_wavenumber_cm⁻¹": 257}, "end": {"hydrogen_is": "H₂", "hydrogen": [{"nearest_O_Å": 2.177, "other_H_Å": 0.75, "Bader_charge_e": 0.05}, {"nearest_O_Å": 2.566, "other_H_Å": 0.75, "Bader_charge_e": -0.07}], "trapped_electrons": {"of_the_highest_filled_level": "In with 4 O has 26% (and gains 0.77 e), Ga with 4 O has 15% (and gains 0.43 e)", "closest_of_those_metals": "In–Ga at 2.78 Å, against 3.26 in the perfect film"}}, "end_over_the_start_eV": {"r²SCAN": 1.05, "HSE06": 1.02, "DD-PBE0": 1.04, "HISS": 1.2, "HSE06, relaxed": 1.02}, "barrier_eV": {"r²SCAN": 1.44, "HSE06": 1.47, "DD-PBE0": 1.51, "HISS": 1.74, "HSE06, relaxed": 1.47}, "barrier's_range_across_methods": {"eV": 0.3, "percent_of_their_mean": 20}, "zero-point_change_eV": -0.04, "rates": {"100 °C": {"prefactor_THz": 68.0, "log10_of_the_rate_per_second": {"r²SCAN": -5.6, "HSE06": -6.1, "DD-PBE0": -6.6, "HISS": -9.7, "HSE06, relaxed": -6.1}, "range_in_decades": 4.1, "H's_rate_over_D's": 1.1}, "250 °C": {"prefactor_THz": 69.0, "log10_of_the_rate_per_second": {"r²SCAN": 0.0, "HSE06": -0.4, "DD-PBE0": -0.7, "HISS": -2.9, "HSE06, relaxed": -0.4}, "range_in_decades": 2.9, "H's_rate_over_D's": 1.1}, "400 °C": {"prefactor_THz": 73.0, "log10_of_the_rate_per_second": {"r²SCAN": 3.1, "HSE06": 2.8, "DD-PBE0": 2.5, "HISS": 0.8, "HSE06, relaxed": 2.8}, "range_in_decades": 2.3, "H's_rate_over_D's": 1.1}}}]}], "note_on_the_runs": "A run of rough relaxations has up to four, with the time of all and the steps of the longest.", "run_times": ["rough r²SCAN relaxations of a search, in our DFT code, 8 runs (175 atoms): 444 to 1,766 s each on 4 vCPUs (AMD EPYC, Intel Xeon).", "rough r²SCAN bands, with their saddles and descents, in our DFT code, 14 runs (175 atoms): 322 to 7,907 s each on 4 vCPUs (AMD EPYC, Intel Xeon).", "r²SCAN saddle search and single point, in our DFT code, 3 runs (175 atoms): 222 to 471 s each on 8 vCPUs (AMD EPYC, Intel Xeon).", "single points in HSE06, DD-PBE0, HISS, with the search for lower states, in our DFT code, 6 runs (175 atoms): 42 to 66 s each on one H100.", "HSE06 saddle search and single point, in our DFT code, 3 runs (175 atoms): 34 to 35 s each on one H100.", "r²SCAN relaxation and single point, in our DFT code, 3 runs (175 atoms): 165 to 295 s each on 8 vCPUs (AMD EPYC).", "HSE06 relaxation and single point, in our DFT code, 3 runs (175 atoms): 26 to 33 s each on one H100.", "the whole cell's rough r²SCAN force constants, by finite differences, in our DFT code, 5 runs (175 atoms): 212 to 248 s each on one H100.", "single points in r²SCAN, HSE06, DD-PBE0, HISS, with the search for lower states, in our DFT code, 2 runs (175 atoms): 48 to 71 s each on one H100."]}